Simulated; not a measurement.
{"formula": "RaInP", "space_group": "Pnma", "property": "orbital make-up of the electronic states", "method": {"name": "r²SCAN+rVV10, with Löwdin's projections of the states", "program": "our DFT code", "known_error": "In our tests on 61 crystals, our DFT code and VASP agreed within 0.05 eV on a centre and 1 point on a share nine times in ten, but another choice of orbitals often changes a share by 10 to 60% of itself, and typically moves a centre by 0.1 eV, or by 0.3 for an early metal's d and 0.7 for a metal's p."}, "notes": ["Our DFT code projects the states on free atoms' orbitals, made orthogonal by Löwdin's method, and our own script averages over energy, so counts and shares are approximate.", "A shell's centre is the mean energy of the middle 80% of its filled states, over all its element's atoms, and its marks are the means around their 10% and 90% points. Its count includes its share of the bonds, so a formally empty shell has one too.", "Energies are from the Fermi level, and states are counted down to −17 eV. A shell may have gaps between its marks, so its centre is a mean and needn't be a level. Weight in a distant band can pull a mark far out, and the centre too.", "Densities of states are of both spins, and are converged to about 5%, except beside narrow peaks and in dips. Those at the Fermi level are averaged over about 0.1 eV, so beside a steep edge they take in its tail.", "The rest of the states lies in shells that aren't named, such as most elements' outer s, or in no orbital, as between the atoms. Most metals' empty p shells aren't projected on, so their neighbours' counts and shares take in part of that weight.", "The empty d shell of Ra is projected on for the shares, and not for the counts.", "The d shell of Ra is wide enough to take in part of the neighbours' states, so its weight at the Fermi level can be too high.", "These states are calculated without spin–orbit coupling, which would split In 5p.", "The remaining notes are on the crystal's structure and ground state.", "Nearly all the compounds of Ra from which the hull is built are copies of like elements' compounds, so a missing competing phase is likelier than usual."], "caution": "The crystal's structure or ground state is in some doubt; see the notes after the results.", "values": {"filled_shells": {"In 5s": {"electrons_per_atom": 1.2, "centre_eV": -6.29, "lower_mark_eV": -10.1, "upper_mark_eV": -2.9}, "In 5p": {"electrons_per_atom": 2.1, "centre_eV": null, "lower_mark_eV": null, "upper_mark_eV": -1.4}, "P 3p": {"electrons_per_atom": 4.4, "centre_eV": -2.53, "lower_mark_eV": -5.5, "upper_mark_eV": -1.5}}, "states_at_the_fermi_level_per_eV_per_atom": 0.034, "mean_states_per_eV_per_atom_in_ranges_from_the_fermi_level": {"−1.5 to 0 eV": 0.16, "−0.3 to 0 eV": 0.048, "0 to 0.3 eV": 0.11, "0 to 1.5 eV": 0.48}, "shares_at_the_fermi_level_percent": {"In 5p": 31, "Ra 6d": 21, "In 5s": 18, "P 3p": 17, "the rest": 13}, "states_at_the_fermi_level_per_eV_per_atom_of_its_element": {"Ra 6d": 0.021, "In 5s": 0.018, "In 5p": 0.032, "P 3p": 0.018}}, "structure": {"cell": {"a": 7.787, "b": 5.135, "c": 9.525}, "sites": [["Ra", "4c", 0.1267, 0.25, 0.1584], ["In", "4c", 0.4932, 0.25, 0.921], ["P", "4c", 0.1643, 0.25, 0.8166]], "relaxed_in": "r²SCAN+rVV10", "starting_structure": "a guess, made by putting other elements into another crystal's structure, with its cell estimated from like compounds, by learned potentials and a fit to DFT's volumes"}, "ground_state": {"method": "r²SCAN+rVV10", "program": "our DFT code", "energy_above_hull_meV_per_atom": 0, "magnetic_order": "none"}, "notes_on_the_results": {"notes": ["Part of In 5p lies far down, among the s bands, which pull its lower mark down to −11.0 eV, and can pull its centre too, which comes out at −3.99 eV, so neither is given as a value.", "Within 1.5 eV of the Fermi level the density of states, per eV and atom and averaged over about 0.1 eV, is highest (0.66) at +0.65 eV. Within 1.5 eV of the Fermi level it is lowest (0.026) at −0.05 eV.", "The remaining notes are on the crystal's structure and ground state.", "The ground state's bands, in r²SCAN+rVV10, touch or overlap only slightly, and that functional can close a real gap."]}, "run_times": {"this_property": ["Our DFT code, r²SCAN+rVV10 single point with density of states, 2 runs (12 atoms, 140 k-points, 819-point k-mesh for the density of states): 70 to 76 s each on 16 vCPUs (Intel Xeon).", "Of these, the runs added for the analysis of the shells (methods run: r²SCAN+rVV10) used 19 vCPU-minutes.", "Of these, the runs added for the analysis of the Fermi level (methods run: r²SCAN+rVV10) used 20 vCPU-minutes.", "A calculation may also rest on runs that weren't added for it."]}}